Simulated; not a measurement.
{"formula": "FrP7", "space_group": "Pbcm", "property": "orbital make-up of the electronic states", "method": {"name": "r²SCAN+rVV10, with Löwdin's projections of the states", "program": "our DFT code", "known_error": "In our tests on 61 crystals, our DFT code and VASP agreed within 0.05 eV on a centre and 1 point on a share nine times in ten, but another choice of orbitals often changes a share by 10 to 60% of itself, and typically moves a centre by 0.1 eV, or by 0.3 for an early metal's d and 0.7 for a metal's p."}, "notes": ["Our DFT code projects the states on free atoms' orbitals, made orthogonal by Löwdin's method, and our own script averages over energy, so counts and shares are approximate.", "A shell's centre is the mean energy of the middle 80% of its filled states, over all its element's atoms, and its marks are the means around their 10% and 90% points. Its count includes its share of the bonds, so a formally empty shell has one too.", "Energies are from the valence-band top, and states are counted down to −17 eV. A shell may have gaps between its marks, so its centre is a mean and needn't be a level. Weight in a distant band can pull a mark far out, and the centre too.", "The shares of the highest filled and the lowest empty state are means over any states that are degenerate with them. Those within 0.3 eV can differ, since a flatter band nearby can outweigh that state.", "The rest of the states lies in shells that aren't named, such as most elements' outer s, or in no orbital, as between the atoms. Most metals' empty p shells aren't projected on, so their neighbours' counts and shares take in part of that weight.", "The values leave out spin–orbit coupling.", "The remaining notes are on the crystal's structure and ground state.", "Nearly all the compounds of Fr from which the hull is built are copies of like elements' compounds, so a missing competing phase is likelier than usual.", "The gap in r²SCAN+rVV10 is typically 20 to 30% too narrow, by our tests."], "structure": {"cell": {"a": 9.219, "b": 9.584, "c": 9.712}, "sites": [["Fr", "4c", 0.2148, 0.25, 0], ["P", "4d", 0.0866, 0.6857, 0.25], ["P", "4d", 0.2534, 0.5313, 0.25], ["P", "4d", 0.4399, 0.6647, 0.25], ["P", "8e", 0.1653, 0.6263, 0.6348], ["P", "8e", 0.3941, 0.6774, 0.5895]], "relaxed_in": "r²SCAN+rVV10", "starting_structure": "a guess, made by putting other elements into another crystal's structure, with its cell estimated from like compounds, by learned potentials and a fit to DFT's volumes"}, "values": {"filled_shells": {"P 3p": {"electrons_per_atom": 3.4, "centre_eV": -3.99, "lower_mark_eV": -10.2, "upper_mark_eV": -1.3}}, "shares_within_0.3_eV_of_the_valence_band_top_percent": {"P 3p": 96, "the rest": 4}, "shares_within_0.3_eV_of_the_conduction_band_bottom_percent": {"P 3p": 70, "the rest": 30}, "shares_of_the_highest_filled_state_percent": {"P 3p": 97, "the rest": 3}, "shares_of_the_lowest_empty_state_percent": {"P 3p": 68, "the rest": 32}}, "ground_state": {"method": "r²SCAN+rVV10", "program": "our DFT code", "energy_above_hull_meV_per_atom": 0, "magnetic_order": "none"}, "run_times": {"this_property": ["Our DFT code, r²SCAN+rVV10 single point with density of states (32 atoms, 3×3×3 k-mesh, 6×6×6 k-mesh for the density of states): 95 s on 16 vCPUs (Intel Xeon)."]}}